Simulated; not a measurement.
{"property": "energy of slip along a plane", "host": "ZnSe", "host_structure": "zinc-blende", "slip": "slip by 1/2[1 -1 0] on (1 1 1), in the shuffle set", "condition": "+3% of normal strain", "series": ["The slip by 1/2[1 -1 0] on (1 1 1), in the shuffle set in zinc-blende ZnSe, by normal strain"], "definition": "It's the generalised stacking-fault energy: the excess over the perfect crystal, for each unit of area, as the crystal above a plane slips on that below. Its highest value is the unstable fault energy, and isn't a dislocation's Peierls barrier. On the straight path the atoms and the cell relax only along the normal. Its second half mirrors its first. On the free path they also relax sideways, at right angles to the vector. No atom relaxes along the vector, and the plane keeps its smallest cell, so a lower route may exist. The strain lies along the normal, with the plane's lattice held. Every functional's energy is at r²SCAN's constant normal stress, and counts the work done against that, which is most of the strain's effect, so their agreement on it says little.", "method": "r²SCAN, with plane waves and PAW, in a leaning periodic cell of 14 atoms with no vacuum, and one slip plane in its 24 Å. The learned potential PET-MAD mapped 165 shifts, up to 1.4 Å to either side of the straight path, in the unstrained neutral crystal. Its lowest route gave the free path's starts. The plane waves faded out smoothly about a cutoff of 450 eV, with Gaussian smearing of 0.05 eV, and energies are taken to zero width. It was relaxed on 7×7×1 k-points, and its energy is on 12×12×1. The DFT code's search for lower electronic states ran on each final structure, and included magnetic ones. HSE06, PBEsol and LDA repeated the highest points as single points on r²SCAN's structures, at 300, 300 and 300 eV. The structures were scaled by 0.994 for PBEsol and 0.983 for LDA, which brings the pure host to that functional's own volume. HSE06 took the coarser mesh, and its energies add r²SCAN's change from that to the finer one. There is no spin–orbit coupling, and no vibration or temperature. Neighbours are listed out to 2.99 Å, or to 1.22 times the nearest one's distance if that is more.", "known_errors": "The energy of slip hasn't been checked against measurements. Cells half as long again moved six curves' tops by 0.3% on average. A search on a wider grid, with about four times the points, found no lower unbroken path for any of 20 curves drawn at random. The effect of strain or of carriers hasn't been checked against measurements.", "geometry_r2SCAN": {"vector_in_the_printed_cells_ang": [2.003, -3.47, 0.0], "its_length_ang": 4.007, "gap_between_the_atomic_planes_ang": 2.499}, "straight_path": {"highest_energy_mJ_per_m2": {"r2SCAN": 840, "HSE06": 819, "PBEsol": 798, "LDA": 858}, "agreement": "The methods agree on the sign. They span 60, or 7% of their mean size.", "its_share_of_the_vector": 0.5, "steepest_slope_r2SCAN_GPa": 7.0, "curve_r2SCAN": {"share_of_the_vector": [0.071, 0.143, 0.214, 0.286, 0.357, 0.429, 0.5], "energy_mJ_per_m2": [27.7, 111, 248, 429, 626, 782, 840], "restoring_stress_GPa": [1.94, 3.86, 5.66, 6.87, 6.53, 3.98, 0.0], "expansion_along_the_normal_ang": [0.0, 0.0, 0.0, 0.0, 0.04, 0.09, 0.11], "gap_on_the_mesh_eV": [2.15, 2.12, 2.05, 1.93, 1.74, 1.52, 1.43], "shortest_distance_across_the_plane_ang": ["Zn–Se 2.51", "Zn–Se 2.53", "Zn–Se 2.58", "Zn–Se 2.67", "Zn–Se 2.82", "Zn–Se 3.02", "Zn–Se 3.21"]}, "at_the_highest_point_r2SCAN": {"on_the_coarser_mesh_mJ_per_m2": 844, "nearest_inequivalent_atoms": [{"element": "Zn", "height_ang": -4.66, "neighbours_ang": "3 Se at 2.468, 1 Se at 2.523", "bader_charge_e": 0.83}, {"element": "Se", "height_ang": -2.13, "neighbours_ang": "3 Zn at 2.475, 1 Zn at 2.523", "bader_charge_e": -0.8}, {"element": "Zn", "height_ang": -1.25, "neighbours_ang": "3 Se at 2.475", "bader_charge_e": 0.88}, {"element": "Se", "height_ang": 1.25, "neighbours_ang": "3 Zn at 2.493", "bader_charge_e": -0.9}, {"element": "Zn", "height_ang": 2.18, "neighbours_ang": "3 Se at 2.493, 1 Se at 2.511", "bader_charge_e": 0.83}, {"element": "Se", "height_ang": 4.69, "neighbours_ang": "3 Zn at 2.466, 1 Zn at 2.511", "bader_charge_e": -0.83}], "cell_ang": [[4.007, 0.0, 0.0], [2.003, 3.47, 0.0], [-1.002, -0.578, 23.702]], "atoms_ang": ["Se 0.000 0.000 1.197", "Zn 2.003 1.157 2.052", "Se 2.003 1.157 4.571", "Zn 4.007 2.313 5.429", "Se 4.007 2.313 7.952", "Zn 0.000 0.000 8.832", "Se 3.005 1.735 11.339", "Zn 5.009 2.892 12.269", "Se 5.009 2.892 14.780", "Zn 1.002 0.578 15.633", "Se 1.002 0.578 18.152", "Zn 3.005 1.735 19.008", "Se 3.005 1.735 21.525", "Zn 5.009 2.892 22.381"]}}, "free_path": {"highest_energy_mJ_per_m2": {"r2SCAN": 775, "HSE06": 764, "PBEsol": 741, "LDA": 791}, "agreement": "The methods agree on the sign. They span 50, or 7% of their mean size.", "its_share_of_the_vector": 0.5, "curve_r2SCAN": {"share_of_the_vector": [0.071, 0.143, 0.214, 0.286, 0.357, 0.429, 0.5, 0.571, 0.643, 0.714, 0.786, 0.857, 0.929], "energy_mJ_per_m2": [27.7, 110, 243, 413, 591, 726, 775, 726, 591, 413, 243, 110, 27.7], "restoring_stress_GPa": [1.93, 3.8, 5.4, 6.34, 5.79, 3.37, 0.0, -3.37, -5.79, -6.34, -5.4, -3.79, -1.93], "expansion_along_the_normal_ang": [0.0, -0.01, -0.01, -0.02, -0.02, 0.0, 0.01, 0.0, -0.02, -0.02, -0.01, -0.01, 0.0], "move_to_the_side_ang": [0.0, -0.05, -0.14, -0.22, -0.37, -0.51, -0.57, -0.51, -0.37, -0.22, -0.14, -0.05, 0.0], "gap_on_the_mesh_eV": [2.15, 2.11, 2.05, 1.95, 1.82, 1.68, 1.62, 1.68, 1.82, 1.95, 2.05, 2.11, 2.15], "shortest_distance_across_the_plane_ang": ["Zn–Se 2.51", "Zn–Se 2.53", "Zn–Se 2.58", "Zn–Se 2.67", "Zn–Se 2.80", "Zn–Se 2.98", "Zn–Se 3.17", "Zn–Se 2.98", "Zn–Se 2.80", "Zn–Se 2.67", "Zn–Se 2.58", "Zn–Se 2.53", "Zn–Se 2.51"]}, "at_the_highest_point_r2SCAN": {"on_the_coarser_mesh_mJ_per_m2": 778, "nearest_inequivalent_atoms": [{"element": "Zn", "height_ang": -4.59, "neighbours_ang": "3 Se at 2.468, 1 Se at 2.520", "bader_charge_e": 0.83}, {"element": "Se", "height_ang": -2.07, "neighbours_ang": "1 Zn at 2.438, 2 Zn at 2.486, 1 Zn at 2.520", "bader_charge_e": -0.81}, {"element": "Zn", "height_ang": -1.21, "neighbours_ang": "1 Se at 2.438, 2 Se at 2.486", "bader_charge_e": 0.88}, {"element": "Se", "height_ang": 1.21, "neighbours_ang": "1 Zn at 2.466, 2 Zn at 2.514", "bader_charge_e": -0.91}, {"element": "Zn", "height_ang": 2.15, "neighbours_ang": "1 Se at 2.466, 1 Se at 2.509, 2 Se at 2.514", "bader_charge_e": 0.83}, {"element": "Se", "height_ang": 4.66, "neighbours_ang": "3 Zn at 2.466, 1 Zn at 2.509", "bader_charge_e": -0.84}], "cell_ang": [[4.007, 0.0, 0.0], [2.003, 3.47, 0.0], [-1.499, -0.865, 23.598]], "atoms_ang": ["Se 0.017 0.010 1.255", "Zn 2.020 1.166 2.112", "Se 2.024 1.169 4.629", "Zn 4.030 2.327 5.489", "Se 3.966 2.290 8.007", "Zn -0.071 -0.041 8.873", "Se 2.515 1.452 11.283", "Zn 4.489 2.592 12.225", "Se 4.531 2.616 14.734", "Zn 0.524 0.303 15.588", "Se 0.523 0.302 18.106", "Zn 2.526 1.459 18.963", "Se 2.526 1.458 21.479", "Zn 4.529 2.615 22.336"]}}, "perfect_crystal_r2SCAN": {"space_group": "F-43m (216)", "unstrained_cell_to_which_the_indices_refer": {"a_ang": 5.667, "b_ang": 5.667, "c_ang": 5.667, "alpha": 90.0, "beta": 90.0, "gamma": 90.0}, "bulk_modulus_at_fixed_shape_and_sites_GPa": 65, "unstrained_gap_eV": 1.88, "stress_xx_yy_zz_GPa_tension_positive": [1.0, 1.0, 3.4], "atoms": [{"element": "Se", "neighbours_ang": "3 Zn at 2.472, 1 Zn at 2.499", "bader_charge_e": -0.84}, {"element": "Zn", "neighbours_ang": "3 Se at 2.472, 1 Se at 2.499", "bader_charge_e": 0.84}]}, "run_times": ["r²SCAN relaxation of the perfect crystal, in the DFT code (2 atoms): 9 s on 8 vCPUs (AMD EPYC).", "a search of paths of slip on the learned potential PET-MAD (8 atoms): 24 s on 16 vCPUs (Intel Xeon).", "r²SCAN single points of the perfect crystal, in the DFT code (14 atoms): 132 s on 8 vCPUs (Intel Xeon).", "r²SCAN relaxations and single points along a slip, in the DFT code, 3 runs (14 atoms): 106 to 1,344 s each on 16 vCPUs (AMD EPYC, Intel Xeon).", "HSE06 single points on r²SCAN's structures, in the DFT code (14 atoms): 282 s on 16 vCPUs (AMD EPYC 9755).", "PBEsol search for the perfect crystal's volume, in the DFT code (2 atoms): 4 s on 8 vCPUs (AMD EPYC).", "PBEsol single points on r²SCAN's structures, in the DFT code (14 atoms): 84 s on 16 vCPUs (Intel Xeon).", "LDA search for the perfect crystal's volume, in the DFT code (2 atoms): 4 s on 8 vCPUs (AMD EPYC).", "LDA single points on r²SCAN's structures, in the DFT code (14 atoms): 84 s on 16 vCPUs (Intel Xeon)."]}